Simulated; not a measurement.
{"material": "amorphous Si₆₆Y₃₄ oxide", "family": "silicate, aluminate and oxynitride glasses", "design": {"Al": 0, "Mg": 0, "Sr": 0, "La": 0, "Y": 34, "Sc": 0, "Ta": 0, "Ti": 0, "nitrogen": 0}, "nominal_atomic_percent": {"Si": 23.32, "Y": 12.01, "O": 64.66}, "method": "One small cell of this glass, which a learned potential quenched from the melt. r²SCAN in the DFT code relaxed the atoms without spin, in a cell whose volume the potential had set, and HSE06 was run on the result. A gap lies between a cell's highest filled and lowest empty levels at Γ, so tail and defect states count. The formation energy is from the elements' crystals and O₂ and N₂ molecules, with no correction. The quench is many orders of magnitude faster than any real melt's, and the glass has no hydrogen or pores, so a deposited film may be denser or lighter. This composition may crystallise or unmix when it is really melted.", "check_against_measurements": "None of these values has been checked against measurements.", "atoms_in_the_cell": {"O": 53, "Si": 19, "Y": 10}, "shows_crystalline_order": false, "formation_energy_ev_per_atom": -3.219, "r2scan_gap_ev": 4.86, "hse06_gap_ev": 5.966, "relaxation": {"converged": true, "steps": 7, "energy_change_ev": -0.131, "largest_force_left_ev_per_angstrom": 0.03}, "structure_from_the_learned_potential": {"cubic_cell_side_angstrom": 10.487, "positions_angstrom": {"O": [[5.724, 7.596, 3.907], [1.08, 4.731, 1.723], [8.757, 8.343, 3.64], [2.007, 8.689, 8.664], [9.14, 1.889, 6.662], [1.889, 3.806, 4.725], [5.405, 6.781, 1.323], [3.697, 3.392, 8.953], [3.9, 9.218, 10.375], [1.588, 0.051, 10.438], [1.82, 5.285, 9.563], [7.179, 2.919, 4.159], [8.424, 4.886, 5.557], [10.213, 7.784, 8.128], [2.644, 8.679, 3.649], [6.617, 9.13, 1.42], [8.718, 9.963, 9.813], [10.02, 1.601, 0.298], [1.744, 2.206, 1.348], [9.447, 4.811, 9.78], [6.056, 5.813, 5.924], [0.392, 10.465, 2.314], [6.947, 5.437, 3.452], [7.916, 8.539, 6.266], [7.681, 1.155, 1.151], [1.493, 8.643, 6.044], [5.681, 0.539, 10.301], [6.866, 10.043, 4.523], [1.67, 8.068, 0.803], [8.287, 7.063, 10.196], [3.966, 10.132, 5.472], [5.254, 0.469, 2.471], [8.032, 1.901, 9.01], [1.088, 1.386, 5.476], [3.014, 5.34, 7.274], [9.565, 10.304, 5.052], [3.311, 2.3, 6.578], [4.462, 4.265, 1.23], [1.478, 2.221, 8.537], [0.782, 6.305, 3.908], [7.039, 3.539, 7.27], [6.579, 1.026, 6.755], [4.215, 5.319, 4.016], [3.782, 0.687, 8.553], [0.122, 10.309, 7.436], [3.473, 2.004, 4.039], [4.439, 5.81, 9.537], [9.87, 6.702, 1.81], [5.714, 9.17, 8.351], [9.325, 4.444, 3.151], [7.647, 5.925, 8.031], [6.765, 4.958, 10.47], [3.814, 7.634, 5.799]], "Si": [[10.235, 0.8, 6.17], [4.809, 10.156, 9.286], [8.005, 5.539, 9.621], [7.995, 4.278, 4.077], [3.03, 2.105, 8.18], [6.339, 0.249, 1.286], [5.63, 6.017, 4.316], [0.839, 0.898, 1.113], [2.944, 8.901, 5.246], [7.277, 5.016, 6.702], [8.276, 9.318, 4.847], [2.268, 9.12, 10.213], [3.25, 4.979, 8.796], [5.219, 5.421, 0.439], [8.567, 0.998, 10.259], [0.816, 8.843, 7.546], [0.042, 5.469, 2.718], [7.657, 2.011, 7.408], [2.396, 2.343, 5.229]], "Y": [[5.637, 1.392, 4.582], [0.467, 8.467, 2.989], [4.534, 8.62, 2.262], [0.263, 6.725, 10.14], [5.669, 8.859, 6.107], [0.737, 3.438, 10.148], [2.493, 5.839, 5.346], [8.057, 8.497, 8.486], [7.583, 7.279, 2.014], [2.962, 3.634, 2.562]]}}, "structure_relaxed_by_dft": {"cubic_cell_side_angstrom": 10.487, "positions_angstrom": {"O": [[5.668, 7.568, 3.906], [1.057, 4.75, 1.697], [8.749, 8.37, 3.649], [2.068, 8.78, 8.6], [9.165, 1.963, 6.707], [1.853, 3.756, 4.689], [5.419, 6.794, 1.304], [3.776, 3.387, 8.94], [3.919, 9.243, 10.365], [1.593, 0.057, 10.437], [1.847, 5.212, 9.583], [7.14, 2.935, 4.208], [8.426, 4.917, 5.537], [10.288, 7.788, 8.158], [2.64, 8.702, 3.645], [6.626, 9.145, 1.469], [8.698, 9.954, 9.873], [10.012, 1.576, 0.291], [1.719, 2.202, 1.331], [9.42, 4.809, 9.726], [6.05, 5.831, 5.91], [0.373, 10.438, 2.296], [6.936, 5.434, 3.436], [7.927, 8.52, 6.262], [7.695, 1.16, 1.202], [1.465, 8.719, 6.014], [5.759, 0.52, 10.289], [6.795, 9.98, 4.56], [1.692, 8.065, 0.735], [8.305, 7.073, 10.188], [4.026, 10.061, 5.482], [5.238, 0.478, 2.453], [8.026, 1.893, 9.038], [1.085, 1.362, 5.512], [2.984, 5.304, 7.285], [9.481, 10.377, 5.065], [3.316, 2.313, 6.563], [4.451, 4.294, 1.215], [1.534, 2.217, 8.548], [0.783, 6.293, 3.897], [7.083, 3.611, 7.336], [6.598, 1.115, 6.758], [4.207, 5.25, 4.022], [3.84, 0.695, 8.536], [0.031, 10.299, 7.446], [3.454, 1.963, 4.042], [4.439, 5.836, 9.517], [9.862, 6.718, 1.823], [5.748, 9.163, 8.342], [9.311, 4.44, 3.146], [7.644, 5.996, 8.009], [6.764, 4.98, 10.452], [3.731, 7.576, 5.797]], "Si": [[10.2, 0.833, 6.188], [4.859, 10.162, 9.273], [7.995, 5.566, 9.596], [7.984, 4.272, 4.076], [3.086, 2.116, 8.175], [6.351, 0.264, 1.306], [5.609, 5.984, 4.291], [0.821, 0.882, 1.112], [2.948, 8.88, 5.241], [7.295, 5.063, 6.689], [8.243, 9.334, 4.864], [2.291, 9.148, 10.171], [3.275, 4.951, 8.794], [5.214, 5.438, 0.419], [8.547, 0.995, 10.29], [0.829, 8.887, 7.539], [0.034, 5.461, 2.718], [7.672, 2.074, 7.435], [2.386, 2.321, 5.225]], "Y": [[5.613, 1.352, 4.669], [0.461, 8.465, 3.024], [4.54, 8.648, 2.25], [0.306, 6.665, 10.161], [5.647, 8.679, 6.116], [0.701, 3.393, 10.117], [2.461, 5.753, 5.352], [8.107, 8.533, 8.477], [7.584, 7.291, 2.008], [2.964, 3.594, 2.546]]}}, "run_times": ["a learned potential's quench at 7 K/ps in LAMMPS, 4 melts to a run, 4 runs (399 atoms): 4,053 to 4,132 s each on 4 vCPUs (AMD EPYC).", "a learned potential's quench of 6 small cells in LAMMPS (82 atoms): 306 s on 4 vCPUs (AMD EPYC).", "r²SCAN relaxation, 6 runs (82 atoms): 29 to 74 s each on 16 vCPUs (AMD EPYC, Intel Xeon).", "r²SCAN single point, 6 runs (82 atoms): 5 to 11 s each on 16 vCPUs (AMD EPYC, Intel Xeon).", "HSE06 single point, 6 runs (82 atoms): 17 to 32 s each on 16 vCPUs (AMD EPYC)."]}